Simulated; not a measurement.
{"series": "Adsorption of the hydrogen halides on hydroxylated monoclinic HfO₂(001), with 7.6 bridging OH per nm²", "what_changes": "the halogen", "about": "These values are gathered from the members' own records, and the series may have further members that aren't given here. A pair of members is compared in the methods that have both. The methods disagree on it if two put it in opposite orders, each by more than any stated margin, and it's otherwise too close to tell if one is within that margin. Signs are counted likewise. A percentage is null where the mean size is within the margin. Agreement between methods doesn't show that they're right.", "quantities": [{"quantity": "adsorption energy, in eV", "methods_and_checks": ["Plane-wave PAW DFT, with one adsorbate in a periodic slab's cell. A learned potential proposed the poses, r²SCAN+rVV10 relaxed the best, and the other functionals took its lowest structure, which they relaxed again on metals and left as it was elsewhere, so another form may be lower in them. Each value is for the lowest structure found in which the adsorbate stays whole, counted from the clean slab and the free adsorbate, and is negative for binding. A member that reacted in every start, or in effect in its lowest structure, is missing. Reactions weren't searched for and no barrier was calculated, so a member with no remark on a lower product may be only metastable too. Members can also differ in their cell, as each one's coverage shows, and unlike surfaces in their slab's thickness and in how fully they're ended."], "members": [{"member": "HF", "note": "0.9 per nm²; F bonded to the surface's Hf at 2.42 Å, hydrogen-bonded; the search also met a lower product of a reaction, at -1.67 eV in r²SCAN+rVV10; its class is unchecked against measurements", "r²SCAN+rVV10": -0.79, "rev-vdW-DF2": -0.68, "RPBE-D3": -0.55, "HSE06-D3": -0.64, "ωB97M-V": -0.7}, {"member": "HCl", "note": "0.9 per nm²; hydrogen-bonded; the search also met a lower product of a reaction, at -1.60 eV in r²SCAN+rVV10; its class is unchecked against measurements", "r²SCAN+rVV10": -0.4, "rev-vdW-DF2": -0.34, "RPBE-D3": -0.33, "HSE06-D3": -0.4, "ωB97M-V": -0.31}, {"member": "HBr", "note": "0.9 per nm²; hydrogen-bonded; the search also met a lower product of a reaction, at -1.71 eV in r²SCAN+rVV10; its class is unchecked against measurements", "r²SCAN+rVV10": -0.4, "rev-vdW-DF2": -0.34, "RPBE-D3": -0.39, "HSE06-D3": -0.44, "ωB97M-V": -0.36}], "agreement": {"margin": 0.05, "all methods": {"on_each_member's_sign": {"agree": 3, "disagree": 0}, "on_each_pair's_order": {"agree": 2, "disagree": 0, "too_close_to_tell": 1}}, "rev-vdW-DF2 against r²SCAN+rVV10": {"on_each_member's_sign": {"agree": 3, "disagree": 0}, "on_each_pair's_order": {"agree": 2, "disagree": 0, "too_close_to_tell": 1}, "mean_difference": 0.0767, "mean_absolute_difference_as_percent_of_the_mean_size": 14.5, "mean_absolute_difference_in_changes_between_members_as_percent_of_their_mean_size": 12.8}, "RPBE-D3 against r²SCAN+rVV10": {"on_each_member's_sign": {"agree": 3, "disagree": 0}, "on_each_pair's_order": {"agree": 2, "disagree": 0, "too_close_to_tell": 1}, "mean_difference": 0.107, "mean_absolute_difference_as_percent_of_the_mean_size": 20.1, "mean_absolute_difference_in_changes_between_members_as_percent_of_their_mean_size": 59.0}, "HSE06-D3 against r²SCAN+rVV10": {"on_each_member's_sign": {"agree": 3, "disagree": 0}, "on_each_pair's_order": {"agree": 2, "disagree": 0, "too_close_to_tell": 1}, "mean_difference": 0.0367, "mean_absolute_difference_as_percent_of_the_mean_size": 11.9, "mean_absolute_difference_in_changes_between_members_as_percent_of_their_mean_size": 48.7}, "ωB97M-V against r²SCAN+rVV10": {"on_each_member's_sign": {"agree": 3, "disagree": 0}, "on_each_pair's_order": {"agree": 2, "disagree": 0, "too_close_to_tell": 1}, "mean_difference": 0.0733, "mean_absolute_difference_as_percent_of_the_mean_size": 13.8, "mean_absolute_difference_in_changes_between_members_as_percent_of_their_mean_size": 12.8}}}]}